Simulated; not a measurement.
{"property": "segregation of a dopant, solute or vacancy to a planar fault", "host": "ZnO", "host_structure": "wurtzite", "fault": "inversion domain boundary of the type IDB* on (1 0 -1 0)", "guest": "Mn on a site of Zn, neutral", "series": ["Guests on sites of Zn at the inversion domain boundary of the type IDB* on (1 0 -1 0) in wurtzite ZnO"], "definition": "A segregation energy is that of the cell with the guest at a site, less that with it at the reference, 7.5 Å from the fault's middle. A negative one means that the fault binds the guest. The two elements change places across the boundary, and one side is shifted by c/2, so that as built no like atoms bond. The record is for this charge alone, which needn't be the stable one.", "method": "r²SCAN, with plane waves and PAW, in a fixed periodic cell of 288 sites, in which the faults lie 17 Å apart and the guest 9.7 Å from its images. The learned potential PET-MAD, which knows no charge, relaxed 24 starts, with the guest or its neighbours pushed off each site. r²SCAN relaxed every atom, from each ideal site, shaken and without symmetry. The plane waves faded out smoothly about a cutoff of 540 eV, with Gaussian smearing of 0.01 eV, and energies are taken to zero width. The k-mesh was 2×2×1, shifted off Γ. The DFT code's search for lower electronic states ran on each final structure, and included magnetic ones. HSE06 and PBEsol repeated the main sites as single points on r²SCAN's structures, at 510 and 510 eV. The structures were scaled by 0.999 for PBEsol, which brings the pure host to that functional's own volume. There is no spin–orbit coupling, and no vibration or temperature. Neighbours are listed out to 2.40 Å, or to 1.22 times the nearest one's distance if that is more.", "known_errors": "No segregation energy has been checked against a measurement. Wider or longer cells moved ten guests' energies by 0.003 eV (3%) on average, and at most by 0.019. A search with about three times the starts, and harder shakes, changed one of 32 cases drawn at random by over 0.01 eV: an interstitial H, by 0.08. None of those guests had a lone pair.", "segregation_energy_on_the_site_nearest_the_fault's_middle_eV": {"r2SCAN": -0.014, "HSE06": -0.009, "PBEsol": -0.015}, "agreement": "A method is within 0.01 of zero, so the sign is unsure. They span 0.006, or 47% of their mean size.", "sites": [{"height_ang": -0.99, "segregation_energy_eV": {"r2SCAN": -0.014, "HSE06": -0.009, "PBEsol": -0.015}, "r2SCAN": {"without_the_guest": {"neighbours_ang": "2 O at 1.951, 1 O at 1.969, 1 O at 2.029", "bader_charge_e": 1.29}, "neighbours_ang": "2 O at 2.016, 1 O at 2.023, 1 O at 2.097", "move_off_the_site_ang": 0.05, "bader_charge_e": 1.43, "moment_muB": 4.47, "gap_on_a_mesh_that_misses_the_band_edges_eV": 1.16}}, {"height_ang": -1.89, "segregation_energy_eV": {"r2SCAN": 0.017, "HSE06": 0.02, "PBEsol": 0.014}, "r2SCAN": {"without_the_guest": {"neighbours_ang": "2 O at 1.952, 2 O at 1.980", "bader_charge_e": 1.3}, "neighbours_ang": "2 O at 2.012, 2 O at 2.042", "move_off_the_site_ang": 0.01, "bader_charge_e": 1.44, "moment_muB": 4.46, "gap_on_a_mesh_that_misses_the_band_edges_eV": 1.08}}, {"height_ang": -3.77, "segregation_energy_eV": {"r2SCAN": -0.001}, "r2SCAN": {"without_the_guest": {"neighbours_ang": "2 O at 1.969, 2 O at 1.976", "bader_charge_e": 1.29}, "neighbours_ang": "2 O at 2.029, 2 O at 2.038", "move_off_the_site_ang": 0.01, "bader_charge_e": 1.43, "moment_muB": 4.47, "gap_on_a_mesh_that_misses_the_band_edges_eV": 1.21}}, {"height_ang": -4.7, "segregation_energy_eV": {"r2SCAN": 0.001}, "r2SCAN": {"without_the_guest": {"neighbours_ang": "3 O at 1.970, 1 O at 1.979", "bader_charge_e": 1.29}, "neighbours_ang": "3 O at 2.031, 1 O at 2.040", "move_off_the_site_ang": 0.0, "bader_charge_e": 1.43, "moment_muB": 4.47, "gap_on_a_mesh_that_misses_the_band_edges_eV": 1.19}}, {"height_ang": -6.57, "segregation_energy_eV": {"r2SCAN": 0.0}, "r2SCAN": {"without_the_guest": {"neighbours_ang": "3 O at 1.970, 1 O at 1.978", "bader_charge_e": 1.29}, "neighbours_ang": "3 O at 2.032, 1 O at 2.039", "move_off_the_site_ang": 0.0, "bader_charge_e": 1.43, "moment_muB": 4.47, "gap_on_a_mesh_that_misses_the_band_edges_eV": 1.21}}, {"height_ang": -7.5, "role": "the reference", "stands_at_eV": 0.0, "r2SCAN": {"without_the_guest": {"neighbours_ang": "3 O at 1.970, 1 O at 1.979", "bader_charge_e": 1.29}, "neighbours_ang": "3 O at 2.032, 1 O at 2.040", "move_off_the_site_ang": 0.0, "bader_charge_e": 1.43, "moment_muB": 4.47, "gap_on_a_mesh_that_misses_the_band_edges_eV": 1.2}}], "relaxation_volume_at_the_reference_from_the_cell's_pressure_r2SCAN_ang3": 2.7, "clean_fault_r2SCAN": {"energy_mJ_per_m2": 167, "expansion_along_the_normal_ang": 0.059, "volume_for_each_site_ang3": 11.85}, "perfect_crystal_r2SCAN": {"space_group": "P6_3mc (186)", "unstrained_cell_to_which_the_indices_refer": {"a_ang": 3.236, "b_ang": 3.236, "c_ang": 5.212, "alpha": 90.0, "beta": 90.0, "gamma": 120.0}, "bulk_modulus_at_fixed_shape_and_sites_GPa": 150, "unstrained_gap_eV": 1.26}, "structures_r2SCAN": {"about": "The atoms are those nearest the guest, in Å from it, with z along the fault's normal.", "cell_ang": [[9.707, 0.0, 0.0], [0.0, 10.423, 0.0], [0.0, 0.0, 33.743]], "at_a_height_of_-0.99_ang": ["Mn 0.000 0.000 0.000", "O -1.671 0.577 -0.969", "O 1.671 0.577 -0.969", "O 0.000 -0.025 2.023", "O 0.000 -2.097 0.011", "Zn 0.000 -2.049 1.980", "O 0.000 3.124 -0.008", "Zn 1.631 2.553 -0.930", "Zn -1.632 2.553 -0.930", "Zn 3.247 -0.045 -0.018", "Zn -3.247 -0.045 -0.018", "Zn 1.628 -0.080 -2.823", "Zn -1.628 -0.080 -2.823", "Zn 1.617 -2.680 -0.915", "Zn -1.618 -2.680 -0.915", "Zn -1.629 0.596 2.891", "Zn 1.629 0.596 2.891"], "at_the_reference": ["Mn 0.000 0.000 0.000", "O 1.663 0.648 0.969", "O -1.665 0.647 0.968", "O -0.001 0.647 -1.927", "O -0.001 -2.040 0.000", "O -0.001 3.222 0.000", "Zn 1.627 2.621 0.942", "Zn -0.001 2.621 -1.881", "Zn -1.629 2.620 0.942", "Zn 1.624 -2.626 0.940", "Zn -0.001 -2.625 -1.879", "Zn -1.627 -2.626 0.940", "Zn 3.244 -0.002 0.003", "Zn -3.246 -0.002 0.003", "Zn 1.623 -0.002 -2.819", "Zn -1.626 -0.002 -2.819", "Zn 1.627 0.000 2.824", "Zn -1.629 0.000 2.824"]}, "run_times": ["r²SCAN relaxation of the perfect crystal, in the DFT code (4 atoms): 13 s on 8 vCPUs (AMD EPYC).", "a search of a boundary's structures on the learned potential PET-MAD (48 atoms): 48 s on 16 vCPUs (Intel Xeon).", "r²SCAN relaxation of a fault, with single points of it and of the perfect crystal, in the DFT code (48 atoms): 242 s on 16 vCPUs (AMD EPYC).", "a search of a guest's sites and forms on the learned potential PET-MAD (288 atoms): 130 s on 16 vCPUs (Intel Xeon).", "r²SCAN runs of the wide cell without a guest, in the DFT code, 2 runs (288 atoms): 52 to 182 s each on 16 vCPUs (AMD EPYC, Intel Xeon).", "r²SCAN relaxation and single point of a guest at one site, in the DFT code, 6 runs (288 atoms): 2,518 to 6,810 s each on 16 vCPUs (AMD EPYC, Intel Xeon).", "HSE06 single points on r²SCAN's structures, in the DFT code (288 atoms): 213 s on one H100.", "PBEsol search for the perfect crystal's volume, in the DFT code (4 atoms): 4 s on 8 vCPUs (AMD EPYC).", "PBEsol single points on r²SCAN's structures, in the DFT code, 3 runs (288 atoms): 1,101 to 1,771 s each on 16 vCPUs (AMD EPYC 9755, Intel Xeon)."]}